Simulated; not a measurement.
{"series": "Thermal ALD on Mo(321) with B2H6", "what_changes": "the metal's precursor", "about": "These values are gathered from the members' own records, and the series may have further members that aren't given here. A pair of members is compared in the methods that have both. The methods disagree on it if two put it in opposite orders, each by more than any stated margin, and it's otherwise too close to tell if one is within that margin. Signs are counted likewise. A percentage is null where the mean size is within the margin. Agreement between methods doesn't show that they're right.", "quantities": [{"quantity": "the lowest temperature at which the film grows, limited or not, in K", "methods_and_checks": ["Our own mean-field simulations of thermal ALD on one face of the film, every 25 °C from 50 to 650 °C, with rate constants from plane-wave DFT: rev-vdW-DF2's structures and vibrations, and each functional's single points. Doses are 10 Pa of the precursor for 2 s and 100 Pa of each co-reactant for 10 s. optB88-vdW is close kin to rev-vdW-DF2, and RPBE has no dispersion, which can give a molecule a false barrier to landing. The model has only the film's own surface and buries free carbon only where a quantity says so, so it can miss the decomposition that ends a real window. It assumes that by-products never return, so that an uphill cycle can run, that a dose of Si or B limits itself, and that just one layer of a compound film can react in a cycle, and mixes freely. It also assumes that H and a co-reactant's own species don't crowd the precursor's, though in DFT's layers they do. Many windows rest on that, so a note gives rev-vdW-DF2's value with shared crowding where it differs. Each cycle has its own list of steps, whose choice can change a carbon-bearing precursor's growth hundreds of times, and decide whether there is any. A full layer can jam, since a step's products need their whole size in it, which can give a false lack of growth. Growth can be very sensitive to those sizes: making one residue 7% smaller cut one cycle's a hundredfold, and giving fragments that differ only in H their own sizes, in place of one, moved some onsets by over 200 K, in several functionals alike. Growth counts as the film's where it's near its composition, the precursor doesn't go on depositing with its residues, and no one foreign solid stays favoured, with over one atom a nm² of its foreign elements on the face, through all the doses (in unlimited growth, the precursor's) of the last cycle, or of most of the last ones where they swing. One usually is after some dose, so a real film may be impure. Growth doesn't count as self-limited where a longer dose of the precursor, or of a co-reactant with Al or Zn, was found to raise the deposit steeply, to several layers. All four functionals put every checked deposition from a halide, a carbonyl or RuO4 too far uphill, by about half of its enthalpy's mean size, so a lack of growth, or etching, may be false even where they agree. This model missed our pass mark against published processes (70% of each outcome right, and temperatures within 50 K, better than guessing their median and 75% in order). So did an earlier version, whose cases guided its changes. It ran at its own doses, on flat faces, and is fitted to no case, but wasn't built blind to any. Growth counted, self-limited or not, at any temperature that the paper tried, unless one foreign solid stayed favoured. The figures are rev-vdW-DF2's. Its new cases are too few for a pass. Of 6 processes that grew the metal, it grew it in 3, but all of those are just old cases with one more dose. In 6 that grew an oxide or a nitride, it grew no metal, but nothing else either. For 7 precursors, its temperatures of decomposition were a mean 219 K from the published ones (42% of the absolute temperature; +162 K with its sign), or 120 K (23%; +40 K) if their carbon can become graphite, against 85 K for guessing their median. Many of the published ones are only upper bounds, and one is disputed. On the old cases, which are no test of the changes, it grew the metal in 19 of the 24 that did (RPBE in 4, and rev-vdW-DF2 in 2 if every adsorbate crowds every other), and wrongly in 3 of the 11 that didn't. It was off by 78 K (16%; +58 K) in 18 lowest reported temperatures of growth, against 47 K for guessing, and by 267 K (50%; +255 K) in 8 of decomposition, or 126 K (24%; +37 K) with graphite, against 86 K. Temperatures outside 50 to 650 °C count as those ends, and without graphite 9 of the 15 precursors didn't decompose below 650 °C. Most of the processes that grew the metal burn the ligands of Ru, Rh or Ir, and none confirms the model's growth from a chloride, or of a silicide or an aluminide. The model also missed our pass mark on published processes for Co, Cu, Ni, Pt, W and four nitrides, with no silicide or aluminide among them. They were listed beforehand, but the model was then changed after runs on closely related cycles, and a few weren't calculated. In rev-vdW-DF2 it grew the metal in 13 of 15 that did (7 if every adsorbate crowds every other, and 4 in RPBE), though two of those were only a Cu precursor's own decomposition. The count stayed at 13 until more of nitrogen's steps were added, which made it 14, but that came after these results had been seen, so the gain is no test. It grew the metal in just 2 of 12 more that had been set aside as poorer tests. It grew a conducting nitride in 2 of 10 that did, and only from 450 °C. Of 28 that gave an oxide, another nitride or nothing, it wrongly grew the conductor in 11 (4 with that crowding), and nothing in 14. With O₂ or O₃ as the only co-reactant, all 12 processes of Co, Cu, Ni and W really gave oxides, but it gave the metal in 7. It was off by a mean 122 K (23% of the absolute temperature; +89 K with its sign) in 11 lowest reported temperatures of growth, most of all on the nitrides, against 79 K for guessing their median. In 11 temperatures of decomposition, many only bounds and none on Cu or Ni, it was off by 264 K (51%; +264 K), or 135 K (26%; +84 K) with graphite, against 66 K. Those figures count as 650 °C the 2 that didn't grow below that, and the 7 that didn't decompose (1 with graphite)."], "members": [{"member": "Mo((CH3)3CN)2(N(CH3)2)2", "note": "None up to 923 K in rev-vdW-DF2, r²SCAN+rVV10, optB88-vdW and RPBE. In the model all sites are alike, and each fragment and top has the best place that was found, so on this face every site can act as the step's edge, and the terraces have no paths of their own. The precursor's carbon has no sink in the model's main runs, so any that stays shuts the face, and limits the growth by assumption. A lack of deposition by the precursor alone, or a window's upper end, is therefore no sign that it's stable. In the other limit, if its carbon can also become graphite with no barrier, which may be too easy, the precursor alone first goes on depositing at 325 °C in rev-vdW-DF2. Only bare C atoms and chains become graphite, so any other fragments can jam the face, and delay that by over 100 K. Near or below the simulated amounts of B* and C*, DFT's layers rebuild the face or react, so their saturation is unsure, and a real face may go on reacting."}, {"member": "Mo(N(CH3)2)4", "note": "None up to 923 K in rev-vdW-DF2, r²SCAN+rVV10, optB88-vdW and RPBE. In the model all sites are alike, and each fragment and top has the best place that was found, so on this face every site can act as the step's edge, and the terraces have no paths of their own. The precursor's carbon has no sink in the model's main runs, so any that stays shuts the face, and limits the growth by assumption. A lack of deposition by the precursor alone, or a window's upper end, is therefore no sign that it's stable. In the other limit, if its carbon can also become graphite with no barrier, which may be too easy, the precursor alone first goes on depositing at 300 °C in rev-vdW-DF2. Only bare C atoms and chains become graphite, so any other fragments can jam the face, and delay that by over 100 K. Near or below the simulated amounts of B* and C*, DFT's layers rebuild the face or react, so their saturation is unsure, and a real face may go on reacting."}, {"member": "MoCl4", "note": "None up to 923 K in r²SCAN+rVV10 and RPBE. With shared crowding, none. The cycles already deposit from 473 K in rev-vdW-DF2 (solid MoB2), 523 K in r²SCAN+rVV10 (solid MoB2), 448 K in optB88-vdW (solid MoB2) and 448 K in RPBE (solid MoB2), and only the favouring of that solid keeps this from counting. How much of it would form wasn't calculated. In the model all sites are alike, and each fragment and top has the best place that was found, so on this face every site can act as the step's edge, and the terraces have no paths of their own. MoCl3 leaves as fast as its vapour pressure in the model allows at 350 to 375 °C in r²SCAN+rVV10. That rate is an upper bound, and the pressure can be several powers of ten off, so any etching, onset or end of growth there is unsure. Near or below the simulated amounts of B*, DFT's layers rebuild the face or react, so their saturation is unsure, and a real face may go on reacting.", "rev-vdW-DF2": 823.0, "optB88-vdW": 798.0}, {"member": "MoCl5", "note": "With shared crowding, none. At 325 °C rev-vdW-DF2 favours solid MoCl2 after MoCl5, by 0.42 eV an atom; and B after B2H6, by 2.59 eV an atom. The model keeps such atoms on top, for another dose to remove, so a real film may be less pure, or that solid. In the model all sites are alike, and each fragment and top has the best place that was found, so on this face every site can act as the step's edge, and the terraces have no paths of their own. Up to 400 °C the film is etched as MoCl4 in only some functionals (175 and 350 to 400 °C in RPBE), so that may be their error. Near or below the simulated amounts of B*, DFT's layers rebuild the face or react, so their saturation is unsure, and a real face may go on reacting.", "rev-vdW-DF2": 523.0, "r²SCAN+rVV10": 548.0, "optB88-vdW": 498.0, "RPBE": 498.0}, {"member": "MoF6", "note": "Perhaps lower in rev-vdW-DF2. With shared crowding, 548 K. The cycles already deposit from 323 K in optB88-vdW (solid MoB), and only the favouring of that solid keeps this from counting. How much of it would form wasn't calculated. At 250 °C rev-vdW-DF2 favours solid MoF3 after MoF6, by 0.09 eV an atom; and B after B2H6, by 2.25 eV an atom. The model keeps such atoms on top, for another dose to remove, so a real film may be less pure, or that solid. In the model all sites are alike, and each fragment and top has the best place that was found, so on this face every site can act as the step's edge, and the terraces have no paths of their own. MoF5 leaves as fast as its vapour pressure in the model allows at 50 to 75 °C in r²SCAN+rVV10; 50 °C in optB88-vdW. That rate is an upper bound, and the pressure can be several powers of ten off, so any etching, onset or end of growth there is unsure. Up to 400 °C the film is etched as MoF5 in only some functionals (350 to 375 °C in RPBE), so that may be their error. Up to 400 °C the film is etched as MoF4 in only some functionals (400 °C in RPBE), so that may be their error. Near or below the simulated amounts of B*, DFT's layers rebuild the face or react, so their saturation is unsure, and a real face may go on reacting.", "rev-vdW-DF2": 323.0, "r²SCAN+rVV10": 423.0, "optB88-vdW": 373.0, "RPBE": 373.0}, {"member": "MoO2(acac)2", "note": "None up to 923 K in rev-vdW-DF2, r²SCAN+rVV10, optB88-vdW and RPBE. In the model all sites are alike, and each fragment and top has the best place that was found, so on this face every site can act as the step's edge, and the terraces have no paths of their own. As the precursor lands, a ligand already lets go of much of its hold on the metal, so its binding includes that, and its first barriers aren't those of the whole molecule. Whether a search finds such a form is partly chance, and can make similar precursors' binding differ by over 2 eV. The precursor's carbon has no sink in the model's main runs, so any that stays shuts the face, and limits the growth by assumption. A lack of deposition by the precursor alone, or a window's upper end, is therefore no sign that it's stable. In the other limit, if its carbon can also become graphite with no barrier, which may be too easy, the precursor alone first goes on depositing at 500 °C in rev-vdW-DF2. Only bare C atoms and chains become graphite, so any other fragments can jam the face, and delay that by over 100 K. Near or below the simulated amounts of B* and C*, DFT's layers rebuild the face or react, so their saturation is unsure, and a real face may go on reacting."}, {"member": "MoO2Br2", "note": "None up to 923 K in rev-vdW-DF2, r²SCAN+rVV10, optB88-vdW and RPBE. In the model all sites are alike, and each fragment and top has the best place that was found, so on this face every site can act as the step's edge, and the terraces have no paths of their own. In rev-vdW-DF2 at 75 to 100 °C the cycles leave over 1.5 units of adsorbed oxide on each nm². It's crowded by its footprint, a rough rule on which the growth can depend strongly. Near or below the simulated amounts of B* and O*, DFT's layers rebuild the face or react, so their saturation is unsure, and a real face may go on reacting."}, {"member": "MoO2Cl2", "note": "None up to 923 K in rev-vdW-DF2, r²SCAN+rVV10, optB88-vdW and RPBE. In the model all sites are alike, and each fragment and top has the best place that was found, so on this face every site can act as the step's edge, and the terraces have no paths of their own. In rev-vdW-DF2 at 50 to 100 and 150 to 175 °C the cycles leave over 1.5 units of adsorbed oxide on each nm². It's crowded by its footprint, a rough rule on which the growth can depend strongly. Near or below the simulated amounts of B* and O*, DFT's layers rebuild the face or react, so their saturation is unsure, and a real face may go on reacting."}, {"member": "MoO2I2", "note": "None up to 923 K in rev-vdW-DF2, r²SCAN+rVV10, optB88-vdW and RPBE. In RPBE it may lie at a temperature above 673 K whose equations couldn't be integrated. In the model all sites are alike, and each fragment and top has the best place that was found, so on this face every site can act as the step's edge, and the terraces have no paths of their own. MoO3 leaves as fast as its vapour pressure in the model allows at 625 to 650 °C in rev-vdW-DF2. That rate is an upper bound, and the pressure can be several powers of ten off, so any etching, onset or end of growth there is unsure. In rev-vdW-DF2 MoO2I2's dose is over 10,000 times its vapour pressure at 50 to 75 °C, so it would probably just condense there. The model doesn't let it, so any growth there may be false. Near or below the simulated amounts of B* and O*, DFT's layers rebuild the face or react, so their saturation is unsure, and a real face may go on reacting."}, {"member": "MoOCl4", "note": "None up to 923 K in rev-vdW-DF2, r²SCAN+rVV10 and optB88-vdW. The cycles already deposit from 523 K in RPBE (solid B2O3), and only the favouring of that solid keeps this from counting. How much of it would form wasn't calculated. In the model all sites are alike, and each fragment and top has the best place that was found, so on this face every site can act as the step's edge, and the terraces have no paths of their own. Up to 400 °C the film is etched as MoOCl3 in only some functionals (150, 225 and 300 to 400 °C in RPBE), so that may be their error. Up to 400 °C the film is etched as MoO2Cl2 in only some functionals (175 to 200 °C in RPBE), so that may be their error. Near or below the simulated amounts of B* and O*, DFT's layers rebuild the face or react, so their saturation is unsure, and a real face may go on reacting.", "RPBE": 548.0}], "agreement": {"margin": 25.0, "all methods but RPBE": {"on_each_member's_sign": {"agree": 3, "disagree": 0}, "on_each_pair's_order": {"agree": 3, "disagree": 0}}, "all methods": {"on_each_member's_sign": {"agree": 3, "disagree": 0}, "on_each_pair's_order": {"agree": 3, "disagree": 0}}, "optB88-vdW against rev-vdW-DF2": {"on_each_member's_sign": {"agree": 3, "disagree": 0}, "on_each_pair's_order": {"agree": 3, "disagree": 0}, "mean_difference": 0.0, "mean_absolute_difference_as_percent_of_the_mean_size": 6.0, "mean_absolute_difference_in_changes_between_members_as_percent_of_their_mean_size": 15.0}, "r²SCAN+rVV10 against rev-vdW-DF2": {"on_each_member's_sign": {"agree": 2, "disagree": 0}, "on_each_pair's_order": {"agree": 1, "disagree": 0}, "mean_difference": 62.5, "mean_absolute_difference_as_percent_of_the_mean_size": 14.8, "mean_absolute_difference_in_changes_between_members_as_percent_of_their_mean_size": 37.5}, "RPBE against rev-vdW-DF2": {"on_each_member's_sign": {"agree": 2, "disagree": 0}, "on_each_pair's_order": {"agree": 1, "disagree": 0}, "mean_difference": 12.5, "mean_absolute_difference_as_percent_of_the_mean_size": 8.9, "mean_absolute_difference_in_changes_between_members_as_percent_of_their_mean_size": 37.5}}}, {"quantity": "the lowest temperature at which one dose of the precursor by itself leaves a C atom a nm² in broken ligands, in K", "methods_and_checks": ["Our own mean-field simulations of thermal ALD on one face of the film, every 25 °C from 50 to 650 °C, with rate constants from plane-wave DFT: rev-vdW-DF2's structures and vibrations, and each functional's single points. Doses are 10 Pa of the precursor for 2 s and 100 Pa of each co-reactant for 10 s. optB88-vdW is close kin to rev-vdW-DF2, and RPBE has no dispersion, which can give a molecule a false barrier to landing. The model has only the film's own surface and buries free carbon only where a quantity says so, so it can miss the decomposition that ends a real window. It assumes that by-products never return, so that an uphill cycle can run, that a dose of Si or B limits itself, and that just one layer of a compound film can react in a cycle, and mixes freely. It also assumes that H and a co-reactant's own species don't crowd the precursor's, though in DFT's layers they do. Many windows rest on that, so a note gives rev-vdW-DF2's value with shared crowding where it differs. Each cycle has its own list of steps, whose choice can change a carbon-bearing precursor's growth hundreds of times, and decide whether there is any. A full layer can jam, since a step's products need their whole size in it, which can give a false lack of growth. Growth can be very sensitive to those sizes: making one residue 7% smaller cut one cycle's a hundredfold, and giving fragments that differ only in H their own sizes, in place of one, moved some onsets by over 200 K, in several functionals alike. Growth counts as the film's where it's near its composition, the precursor doesn't go on depositing with its residues, and no one foreign solid stays favoured, with over one atom a nm² of its foreign elements on the face, through all the doses (in unlimited growth, the precursor's) of the last cycle, or of most of the last ones where they swing. One usually is after some dose, so a real film may be impure. Growth doesn't count as self-limited where a longer dose of the precursor, or of a co-reactant with Al or Zn, was found to raise the deposit steeply, to several layers. All four functionals put every checked deposition from a halide, a carbonyl or RuO4 too far uphill, by about half of its enthalpy's mean size, so a lack of growth, or etching, may be false even where they agree. This model missed our pass mark against published processes (70% of each outcome right, and temperatures within 50 K, better than guessing their median and 75% in order). So did an earlier version, whose cases guided its changes. It ran at its own doses, on flat faces, and is fitted to no case, but wasn't built blind to any. Growth counted, self-limited or not, at any temperature that the paper tried, unless one foreign solid stayed favoured. The figures are rev-vdW-DF2's. Its new cases are too few for a pass. Of 6 processes that grew the metal, it grew it in 3, but all of those are just old cases with one more dose. In 6 that grew an oxide or a nitride, it grew no metal, but nothing else either. For 7 precursors, its temperatures of decomposition were a mean 219 K from the published ones (42% of the absolute temperature; +162 K with its sign), or 120 K (23%; +40 K) if their carbon can become graphite, against 85 K for guessing their median. Many of the published ones are only upper bounds, and one is disputed. On the old cases, which are no test of the changes, it grew the metal in 19 of the 24 that did (RPBE in 4, and rev-vdW-DF2 in 2 if every adsorbate crowds every other), and wrongly in 3 of the 11 that didn't. It was off by 78 K (16%; +58 K) in 18 lowest reported temperatures of growth, against 47 K for guessing, and by 267 K (50%; +255 K) in 8 of decomposition, or 126 K (24%; +37 K) with graphite, against 86 K. Temperatures outside 50 to 650 °C count as those ends, and without graphite 9 of the 15 precursors didn't decompose below 650 °C. Most of the processes that grew the metal burn the ligands of Ru, Rh or Ir, and none confirms the model's growth from a chloride, or of a silicide or an aluminide. The model also missed our pass mark on published processes for Co, Cu, Ni, Pt, W and four nitrides, with no silicide or aluminide among them. They were listed beforehand, but the model was then changed after runs on closely related cycles, and a few weren't calculated. In rev-vdW-DF2 it grew the metal in 13 of 15 that did (7 if every adsorbate crowds every other, and 4 in RPBE), though two of those were only a Cu precursor's own decomposition. The count stayed at 13 until more of nitrogen's steps were added, which made it 14, but that came after these results had been seen, so the gain is no test. It grew the metal in just 2 of 12 more that had been set aside as poorer tests. It grew a conducting nitride in 2 of 10 that did, and only from 450 °C. Of 28 that gave an oxide, another nitride or nothing, it wrongly grew the conductor in 11 (4 with that crowding), and nothing in 14. With O₂ or O₃ as the only co-reactant, all 12 processes of Co, Cu, Ni and W really gave oxides, but it gave the metal in 7. It was off by a mean 122 K (23% of the absolute temperature; +89 K with its sign) in 11 lowest reported temperatures of growth, most of all on the nitrides, against 79 K for guessing their median. In 11 temperatures of decomposition, many only bounds and none on Cu or Ni, it was off by 264 K (51%; +264 K), or 135 K (26%; +84 K) with graphite, against 66 K. Those figures count as 650 °C the 2 that didn't grow below that, and the 7 that didn't decompose (1 with graphite)."], "members": [{"member": "Mo((CH3)3CN)2(N(CH3)2)2", "note": "Perhaps lower in rev-vdW-DF2, r²SCAN+rVV10, optB88-vdW and RPBE. In the model all sites are alike, and each fragment and top has the best place that was found, so on this face every site can act as the step's edge, and the terraces have no paths of their own. The precursor's carbon has no sink in the model's main runs, so any that stays shuts the face, and limits the growth by assumption. A lack of deposition by the precursor alone, or a window's upper end, is therefore no sign that it's stable. In the other limit, if its carbon can also become graphite with no barrier, which may be too easy, the precursor alone first goes on depositing at 325 °C in rev-vdW-DF2. Only bare C atoms and chains become graphite, so any other fragments can jam the face, and delay that by over 100 K. Near or below the simulated amounts of C*, DFT's layers rebuild the face or react, so their saturation is unsure, and a real face may go on reacting.", "rev-vdW-DF2": 323.0, "r²SCAN+rVV10": 323.0, "optB88-vdW": 323.0, "RPBE": 323.0}, {"member": "Mo(N(CH3)2)4", "note": "Perhaps lower in rev-vdW-DF2, r²SCAN+rVV10, optB88-vdW and RPBE. In the model all sites are alike, and each fragment and top has the best place that was found, so on this face every site can act as the step's edge, and the terraces have no paths of their own. The precursor's carbon has no sink in the model's main runs, so any that stays shuts the face, and limits the growth by assumption. A lack of deposition by the precursor alone, or a window's upper end, is therefore no sign that it's stable. In the other limit, if its carbon can also become graphite with no barrier, which may be too easy, the precursor alone first goes on depositing at 300 °C in rev-vdW-DF2. Only bare C atoms and chains become graphite, so any other fragments can jam the face, and delay that by over 100 K. Near or below the simulated amounts of C*, DFT's layers rebuild the face or react, so their saturation is unsure, and a real face may go on reacting.", "rev-vdW-DF2": 323.0, "r²SCAN+rVV10": 323.0, "optB88-vdW": 323.0, "RPBE": 323.0}, {"member": "MoO2(acac)2", "note": "Perhaps lower in rev-vdW-DF2, r²SCAN+rVV10, optB88-vdW and RPBE. In the model all sites are alike, and each fragment and top has the best place that was found, so on this face every site can act as the step's edge, and the terraces have no paths of their own. As the precursor lands, a ligand already lets go of much of its hold on the metal, so its binding includes that, and its first barriers aren't those of the whole molecule. Whether a search finds such a form is partly chance, and can make similar precursors' binding differ by over 2 eV. The precursor's carbon has no sink in the model's main runs, so any that stays shuts the face, and limits the growth by assumption. A lack of deposition by the precursor alone, or a window's upper end, is therefore no sign that it's stable. In the other limit, if its carbon can also become graphite with no barrier, which may be too easy, the precursor alone first goes on depositing at 500 °C in rev-vdW-DF2. Only bare C atoms and chains become graphite, so any other fragments can jam the face, and delay that by over 100 K. Near or below the simulated amounts of C*, DFT's layers rebuild the face or react, so their saturation is unsure, and a real face may go on reacting.", "rev-vdW-DF2": 323.0, "r²SCAN+rVV10": 323.0, "optB88-vdW": 323.0, "RPBE": 323.0}], "agreement": {"margin": 25.0, "all methods but RPBE": {"on_each_member's_sign": {"agree": 3, "disagree": 0}, "on_each_pair's_order": {"agree": 0, "disagree": 0, "too_close_to_tell": 3}}, "all methods": {"on_each_member's_sign": {"agree": 3, "disagree": 0}, "on_each_pair's_order": {"agree": 0, "disagree": 0, "too_close_to_tell": 3}}, "r²SCAN+rVV10 against rev-vdW-DF2": {"on_each_member's_sign": {"agree": 3, "disagree": 0}, "on_each_pair's_order": {"agree": 0, "disagree": 0, "too_close_to_tell": 3}, "mean_difference": 0.0, "mean_absolute_difference_as_percent_of_the_mean_size": 0.0, "mean_absolute_difference_in_changes_between_members_as_percent_of_their_mean_size": null}, "optB88-vdW against rev-vdW-DF2": {"on_each_member's_sign": {"agree": 3, "disagree": 0}, "on_each_pair's_order": {"agree": 0, "disagree": 0, "too_close_to_tell": 3}, "mean_difference": 0.0, "mean_absolute_difference_as_percent_of_the_mean_size": 0.0, "mean_absolute_difference_in_changes_between_members_as_percent_of_their_mean_size": null}, "RPBE against rev-vdW-DF2": {"on_each_member's_sign": {"agree": 3, "disagree": 0}, "on_each_pair's_order": {"agree": 0, "disagree": 0, "too_close_to_tell": 3}, "mean_difference": 0.0, "mean_absolute_difference_as_percent_of_the_mean_size": 0.0, "mean_absolute_difference_in_changes_between_members_as_percent_of_their_mean_size": null}}}, {"quantity": "the lowest temperature at which the precursor by itself goes on depositing if its carbon can also become graphite with no barrier, in K", "methods_and_checks": ["Our own mean-field simulations of thermal ALD on one face of the film, every 25 °C from 50 to 650 °C, with rate constants from plane-wave DFT: rev-vdW-DF2's structures and vibrations, and each functional's single points. Doses are 10 Pa of the precursor for 2 s and 100 Pa of each co-reactant for 10 s. optB88-vdW is close kin to rev-vdW-DF2, and RPBE has no dispersion, which can give a molecule a false barrier to landing. The model has only the film's own surface and buries free carbon only where a quantity says so, so it can miss the decomposition that ends a real window. It assumes that by-products never return, so that an uphill cycle can run, that a dose of Si or B limits itself, and that just one layer of a compound film can react in a cycle, and mixes freely. It also assumes that H and a co-reactant's own species don't crowd the precursor's, though in DFT's layers they do. Many windows rest on that, so a note gives rev-vdW-DF2's value with shared crowding where it differs. Each cycle has its own list of steps, whose choice can change a carbon-bearing precursor's growth hundreds of times, and decide whether there is any. A full layer can jam, since a step's products need their whole size in it, which can give a false lack of growth. Growth can be very sensitive to those sizes: making one residue 7% smaller cut one cycle's a hundredfold, and giving fragments that differ only in H their own sizes, in place of one, moved some onsets by over 200 K, in several functionals alike. Growth counts as the film's where it's near its composition, the precursor doesn't go on depositing with its residues, and no one foreign solid stays favoured, with over one atom a nm² of its foreign elements on the face, through all the doses (in unlimited growth, the precursor's) of the last cycle, or of most of the last ones where they swing. One usually is after some dose, so a real film may be impure. Growth doesn't count as self-limited where a longer dose of the precursor, or of a co-reactant with Al or Zn, was found to raise the deposit steeply, to several layers. All four functionals put every checked deposition from a halide, a carbonyl or RuO4 too far uphill, by about half of its enthalpy's mean size, so a lack of growth, or etching, may be false even where they agree. This model missed our pass mark against published processes (70% of each outcome right, and temperatures within 50 K, better than guessing their median and 75% in order). So did an earlier version, whose cases guided its changes. It ran at its own doses, on flat faces, and is fitted to no case, but wasn't built blind to any. Growth counted, self-limited or not, at any temperature that the paper tried, unless one foreign solid stayed favoured. The figures are rev-vdW-DF2's. Its new cases are too few for a pass. Of 6 processes that grew the metal, it grew it in 3, but all of those are just old cases with one more dose. In 6 that grew an oxide or a nitride, it grew no metal, but nothing else either. For 7 precursors, its temperatures of decomposition were a mean 219 K from the published ones (42% of the absolute temperature; +162 K with its sign), or 120 K (23%; +40 K) if their carbon can become graphite, against 85 K for guessing their median. Many of the published ones are only upper bounds, and one is disputed. On the old cases, which are no test of the changes, it grew the metal in 19 of the 24 that did (RPBE in 4, and rev-vdW-DF2 in 2 if every adsorbate crowds every other), and wrongly in 3 of the 11 that didn't. It was off by 78 K (16%; +58 K) in 18 lowest reported temperatures of growth, against 47 K for guessing, and by 267 K (50%; +255 K) in 8 of decomposition, or 126 K (24%; +37 K) with graphite, against 86 K. Temperatures outside 50 to 650 °C count as those ends, and without graphite 9 of the 15 precursors didn't decompose below 650 °C. Most of the processes that grew the metal burn the ligands of Ru, Rh or Ir, and none confirms the model's growth from a chloride, or of a silicide or an aluminide. The model also missed our pass mark on published processes for Co, Cu, Ni, Pt, W and four nitrides, with no silicide or aluminide among them. They were listed beforehand, but the model was then changed after runs on closely related cycles, and a few weren't calculated. In rev-vdW-DF2 it grew the metal in 13 of 15 that did (7 if every adsorbate crowds every other, and 4 in RPBE), though two of those were only a Cu precursor's own decomposition. The count stayed at 13 until more of nitrogen's steps were added, which made it 14, but that came after these results had been seen, so the gain is no test. It grew the metal in just 2 of 12 more that had been set aside as poorer tests. It grew a conducting nitride in 2 of 10 that did, and only from 450 °C. Of 28 that gave an oxide, another nitride or nothing, it wrongly grew the conductor in 11 (4 with that crowding), and nothing in 14. With O₂ or O₃ as the only co-reactant, all 12 processes of Co, Cu, Ni and W really gave oxides, but it gave the metal in 7. It was off by a mean 122 K (23% of the absolute temperature; +89 K with its sign) in 11 lowest reported temperatures of growth, most of all on the nitrides, against 79 K for guessing their median. In 11 temperatures of decomposition, many only bounds and none on Cu or Ni, it was off by 264 K (51%; +264 K), or 135 K (26%; +84 K) with graphite, against 66 K. Those figures count as 650 °C the 2 that didn't grow below that, and the 7 that didn't decompose (1 with graphite)."], "members": [{"member": "Mo((CH3)3CN)2(N(CH3)2)2", "note": "No temperature can be given in RPBE. With shared crowding, 573 K. In the model all sites are alike, and each fragment and top has the best place that was found, so on this face every site can act as the step's edge, and the terraces have no paths of their own. The precursor's carbon has no sink in the model's main runs, so any that stays shuts the face, and limits the growth by assumption. A lack of deposition by the precursor alone, or a window's upper end, is therefore no sign that it's stable. In the other limit, if its carbon can also become graphite with no barrier, which may be too easy, the precursor alone first goes on depositing at 325 °C in rev-vdW-DF2. Only bare C atoms and chains become graphite, so any other fragments can jam the face, and delay that by over 100 K. Near or below the simulated amounts of C*, DFT's layers rebuild the face or react, so their saturation is unsure, and a real face may go on reacting.", "rev-vdW-DF2": 598.0, "r²SCAN+rVV10": 598.0, "optB88-vdW": 598.0}, {"member": "Mo(N(CH3)2)4", "note": "No temperature can be given in RPBE. With shared crowding, 323 K. In the model all sites are alike, and each fragment and top has the best place that was found, so on this face every site can act as the step's edge, and the terraces have no paths of their own. The precursor's carbon has no sink in the model's main runs, so any that stays shuts the face, and limits the growth by assumption. A lack of deposition by the precursor alone, or a window's upper end, is therefore no sign that it's stable. In the other limit, if its carbon can also become graphite with no barrier, which may be too easy, the precursor alone first goes on depositing at 300 °C in rev-vdW-DF2. Only bare C atoms and chains become graphite, so any other fragments can jam the face, and delay that by over 100 K. Near or below the simulated amounts of C*, DFT's layers rebuild the face or react, so their saturation is unsure, and a real face may go on reacting.", "rev-vdW-DF2": 573.0, "r²SCAN+rVV10": 573.0, "optB88-vdW": 573.0}, {"member": "MoO2(acac)2", "note": "In the model all sites are alike, and each fragment and top has the best place that was found, so on this face every site can act as the step's edge, and the terraces have no paths of their own. As the precursor lands, a ligand already lets go of much of its hold on the metal, so its binding includes that, and its first barriers aren't those of the whole molecule. Whether a search finds such a form is partly chance, and can make similar precursors' binding differ by over 2 eV. The precursor's carbon has no sink in the model's main runs, so any that stays shuts the face, and limits the growth by assumption. A lack of deposition by the precursor alone, or a window's upper end, is therefore no sign that it's stable. In the other limit, if its carbon can also become graphite with no barrier, which may be too easy, the precursor alone first goes on depositing at 500 °C in rev-vdW-DF2. Only bare C atoms and chains become graphite, so any other fragments can jam the face, and delay that by over 100 K. Near or below the simulated amounts of C*, DFT's layers rebuild the face or react, so their saturation is unsure, and a real face may go on reacting.", "rev-vdW-DF2": 773.0, "r²SCAN+rVV10": 823.0, "optB88-vdW": 773.0, "RPBE": 698.0}], "agreement": {"margin": 25.0, "all methods but RPBE": {"on_each_member's_sign": {"agree": 3, "disagree": 0}, "on_each_pair's_order": {"agree": 2, "disagree": 0, "too_close_to_tell": 1}}, "all methods": {"on_each_member's_sign": {"agree": 3, "disagree": 0}, "on_each_pair's_order": {"agree": 2, "disagree": 0, "too_close_to_tell": 1}}, "r²SCAN+rVV10 against rev-vdW-DF2": {"on_each_member's_sign": {"agree": 3, "disagree": 0}, "on_each_pair's_order": {"agree": 2, "disagree": 0, "too_close_to_tell": 1}, "mean_difference": 16.7, "mean_absolute_difference_as_percent_of_the_mean_size": 2.6, "mean_absolute_difference_in_changes_between_members_as_percent_of_their_mean_size": 25.0}, "optB88-vdW against rev-vdW-DF2": {"on_each_member's_sign": {"agree": 3, "disagree": 0}, "on_each_pair's_order": {"agree": 2, "disagree": 0, "too_close_to_tell": 1}, "mean_difference": 0.0, "mean_absolute_difference_as_percent_of_the_mean_size": 0.0, "mean_absolute_difference_in_changes_between_members_as_percent_of_their_mean_size": 0.0}}}, {"quantity": "the width of the film's window of self-limited growth up to 400 °C, in K (25 for each temperature in it)", "methods_and_checks": ["Our own mean-field simulations of thermal ALD on one face of the film, every 25 °C from 50 to 650 °C, with rate constants from plane-wave DFT: rev-vdW-DF2's structures and vibrations, and each functional's single points. Doses are 10 Pa of the precursor for 2 s and 100 Pa of each co-reactant for 10 s. optB88-vdW is close kin to rev-vdW-DF2, and RPBE has no dispersion, which can give a molecule a false barrier to landing. The model has only the film's own surface and buries free carbon only where a quantity says so, so it can miss the decomposition that ends a real window. It assumes that by-products never return, so that an uphill cycle can run, that a dose of Si or B limits itself, and that just one layer of a compound film can react in a cycle, and mixes freely. It also assumes that H and a co-reactant's own species don't crowd the precursor's, though in DFT's layers they do. Many windows rest on that, so a note gives rev-vdW-DF2's value with shared crowding where it differs. Each cycle has its own list of steps, whose choice can change a carbon-bearing precursor's growth hundreds of times, and decide whether there is any. A full layer can jam, since a step's products need their whole size in it, which can give a false lack of growth. Growth can be very sensitive to those sizes: making one residue 7% smaller cut one cycle's a hundredfold, and giving fragments that differ only in H their own sizes, in place of one, moved some onsets by over 200 K, in several functionals alike. Growth counts as the film's where it's near its composition, the precursor doesn't go on depositing with its residues, and no one foreign solid stays favoured, with over one atom a nm² of its foreign elements on the face, through all the doses (in unlimited growth, the precursor's) of the last cycle, or of most of the last ones where they swing. One usually is after some dose, so a real film may be impure. Growth doesn't count as self-limited where a longer dose of the precursor, or of a co-reactant with Al or Zn, was found to raise the deposit steeply, to several layers. All four functionals put every checked deposition from a halide, a carbonyl or RuO4 too far uphill, by about half of its enthalpy's mean size, so a lack of growth, or etching, may be false even where they agree. This model missed our pass mark against published processes (70% of each outcome right, and temperatures within 50 K, better than guessing their median and 75% in order). So did an earlier version, whose cases guided its changes. It ran at its own doses, on flat faces, and is fitted to no case, but wasn't built blind to any. Growth counted, self-limited or not, at any temperature that the paper tried, unless one foreign solid stayed favoured. The figures are rev-vdW-DF2's. Its new cases are too few for a pass. Of 6 processes that grew the metal, it grew it in 3, but all of those are just old cases with one more dose. In 6 that grew an oxide or a nitride, it grew no metal, but nothing else either. For 7 precursors, its temperatures of decomposition were a mean 219 K from the published ones (42% of the absolute temperature; +162 K with its sign), or 120 K (23%; +40 K) if their carbon can become graphite, against 85 K for guessing their median. Many of the published ones are only upper bounds, and one is disputed. On the old cases, which are no test of the changes, it grew the metal in 19 of the 24 that did (RPBE in 4, and rev-vdW-DF2 in 2 if every adsorbate crowds every other), and wrongly in 3 of the 11 that didn't. It was off by 78 K (16%; +58 K) in 18 lowest reported temperatures of growth, against 47 K for guessing, and by 267 K (50%; +255 K) in 8 of decomposition, or 126 K (24%; +37 K) with graphite, against 86 K. Temperatures outside 50 to 650 °C count as those ends, and without graphite 9 of the 15 precursors didn't decompose below 650 °C. Most of the processes that grew the metal burn the ligands of Ru, Rh or Ir, and none confirms the model's growth from a chloride, or of a silicide or an aluminide. The model also missed our pass mark on published processes for Co, Cu, Ni, Pt, W and four nitrides, with no silicide or aluminide among them. They were listed beforehand, but the model was then changed after runs on closely related cycles, and a few weren't calculated. In rev-vdW-DF2 it grew the metal in 13 of 15 that did (7 if every adsorbate crowds every other, and 4 in RPBE), though two of those were only a Cu precursor's own decomposition. The count stayed at 13 until more of nitrogen's steps were added, which made it 14, but that came after these results had been seen, so the gain is no test. It grew the metal in just 2 of 12 more that had been set aside as poorer tests. It grew a conducting nitride in 2 of 10 that did, and only from 450 °C. Of 28 that gave an oxide, another nitride or nothing, it wrongly grew the conductor in 11 (4 with that crowding), and nothing in 14. With O₂ or O₃ as the only co-reactant, all 12 processes of Co, Cu, Ni and W really gave oxides, but it gave the metal in 7. It was off by a mean 122 K (23% of the absolute temperature; +89 K with its sign) in 11 lowest reported temperatures of growth, most of all on the nitrides, against 79 K for guessing their median. In 11 temperatures of decomposition, many only bounds and none on Cu or Ni, it was off by 264 K (51%; +264 K), or 135 K (26%; +84 K) with graphite, against 66 K. Those figures count as 650 °C the 2 that didn't grow below that, and the 7 that didn't decompose (1 with graphite)."], "members": [{"member": "Mo((CH3)3CN)2(N(CH3)2)2", "note": "In the model all sites are alike, and each fragment and top has the best place that was found, so on this face every site can act as the step's edge, and the terraces have no paths of their own. The precursor's carbon has no sink in the model's main runs, so any that stays shuts the face, and limits the growth by assumption. A lack of deposition by the precursor alone, or a window's upper end, is therefore no sign that it's stable. In the other limit, if its carbon can also become graphite with no barrier, which may be too easy, the precursor alone first goes on depositing at 325 °C in rev-vdW-DF2. Only bare C atoms and chains become graphite, so any other fragments can jam the face, and delay that by over 100 K. Near or below the simulated amounts of B* and C*, DFT's layers rebuild the face or react, so their saturation is unsure, and a real face may go on reacting.", "rev-vdW-DF2": 0.0, "r²SCAN+rVV10": 0.0, "optB88-vdW": 0.0, "RPBE": 0.0}, {"member": "Mo(N(CH3)2)4", "note": "In the model all sites are alike, and each fragment and top has the best place that was found, so on this face every site can act as the step's edge, and the terraces have no paths of their own. The precursor's carbon has no sink in the model's main runs, so any that stays shuts the face, and limits the growth by assumption. A lack of deposition by the precursor alone, or a window's upper end, is therefore no sign that it's stable. In the other limit, if its carbon can also become graphite with no barrier, which may be too easy, the precursor alone first goes on depositing at 300 °C in rev-vdW-DF2. Only bare C atoms and chains become graphite, so any other fragments can jam the face, and delay that by over 100 K. Near or below the simulated amounts of B* and C*, DFT's layers rebuild the face or react, so their saturation is unsure, and a real face may go on reacting.", "rev-vdW-DF2": 0.0, "r²SCAN+rVV10": 0.0, "optB88-vdW": 0.0, "RPBE": 0.0}, {"member": "MoCl4", "note": "In the model all sites are alike, and each fragment and top has the best place that was found, so on this face every site can act as the step's edge, and the terraces have no paths of their own. MoCl3 leaves as fast as its vapour pressure in the model allows at 350 to 375 °C in r²SCAN+rVV10. That rate is an upper bound, and the pressure can be several powers of ten off, so any etching, onset or end of growth there is unsure. Near or below the simulated amounts of B*, DFT's layers rebuild the face or react, so their saturation is unsure, and a real face may go on reacting.", "rev-vdW-DF2": 0.0, "r²SCAN+rVV10": 0.0, "optB88-vdW": 0.0, "RPBE": 0.0}, {"member": "MoCl5", "note": "With shared crowding, 0 K. At 325 °C rev-vdW-DF2 favours solid MoCl2 after MoCl5, by 0.42 eV an atom; and B after B2H6, by 2.59 eV an atom. The model keeps such atoms on top, for another dose to remove, so a real film may be less pure, or that solid. In the model all sites are alike, and each fragment and top has the best place that was found, so on this face every site can act as the step's edge, and the terraces have no paths of their own. Up to 400 °C the film is etched as MoCl4 in only some functionals (175 and 350 to 400 °C in RPBE), so that may be their error. Near or below the simulated amounts of B*, DFT's layers rebuild the face or react, so their saturation is unsure, and a real face may go on reacting.", "rev-vdW-DF2": 175.0, "r²SCAN+rVV10": 150.0, "optB88-vdW": 200.0, "RPBE": 125.0}, {"member": "MoF6", "note": "With shared crowding, 150 K. At 250 °C rev-vdW-DF2 favours solid MoF3 after MoF6, by 0.09 eV an atom; and B after B2H6, by 2.25 eV an atom. The model keeps such atoms on top, for another dose to remove, so a real film may be less pure, or that solid. In the model all sites are alike, and each fragment and top has the best place that was found, so on this face every site can act as the step's edge, and the terraces have no paths of their own. MoF5 leaves as fast as its vapour pressure in the model allows at 50 to 75 °C in r²SCAN+rVV10; 50 °C in optB88-vdW. That rate is an upper bound, and the pressure can be several powers of ten off, so any etching, onset or end of growth there is unsure. Up to 400 °C the film is etched as MoF5 in only some functionals (350 to 375 °C in RPBE), so that may be their error. Up to 400 °C the film is etched as MoF4 in only some functionals (400 °C in RPBE), so that may be their error. Near or below the simulated amounts of B*, DFT's layers rebuild the face or react, so their saturation is unsure, and a real face may go on reacting.", "rev-vdW-DF2": 350.0, "r²SCAN+rVV10": 275.0, "optB88-vdW": 325.0, "RPBE": 250.0}, {"member": "MoO2(acac)2", "note": "In the model all sites are alike, and each fragment and top has the best place that was found, so on this face every site can act as the step's edge, and the terraces have no paths of their own. As the precursor lands, a ligand already lets go of much of its hold on the metal, so its binding includes that, and its first barriers aren't those of the whole molecule. Whether a search finds such a form is partly chance, and can make similar precursors' binding differ by over 2 eV. The precursor's carbon has no sink in the model's main runs, so any that stays shuts the face, and limits the growth by assumption. A lack of deposition by the precursor alone, or a window's upper end, is therefore no sign that it's stable. In the other limit, if its carbon can also become graphite with no barrier, which may be too easy, the precursor alone first goes on depositing at 500 °C in rev-vdW-DF2. Only bare C atoms and chains become graphite, so any other fragments can jam the face, and delay that by over 100 K. Near or below the simulated amounts of B* and C*, DFT's layers rebuild the face or react, so their saturation is unsure, and a real face may go on reacting.", "rev-vdW-DF2": 0.0, "r²SCAN+rVV10": 0.0, "optB88-vdW": 0.0, "RPBE": 0.0}, {"member": "MoO2Br2", "note": "In the model all sites are alike, and each fragment and top has the best place that was found, so on this face every site can act as the step's edge, and the terraces have no paths of their own. In rev-vdW-DF2 at 75 to 100 °C the cycles leave over 1.5 units of adsorbed oxide on each nm². It's crowded by its footprint, a rough rule on which the growth can depend strongly. Near or below the simulated amounts of B* and O*, DFT's layers rebuild the face or react, so their saturation is unsure, and a real face may go on reacting.", "rev-vdW-DF2": 0.0, "r²SCAN+rVV10": 0.0, "optB88-vdW": 0.0, "RPBE": 0.0}, {"member": "MoO2Cl2", "note": "In the model all sites are alike, and each fragment and top has the best place that was found, so on this face every site can act as the step's edge, and the terraces have no paths of their own. In rev-vdW-DF2 at 50 to 100 and 150 to 175 °C the cycles leave over 1.5 units of adsorbed oxide on each nm². It's crowded by its footprint, a rough rule on which the growth can depend strongly. Near or below the simulated amounts of B* and O*, DFT's layers rebuild the face or react, so their saturation is unsure, and a real face may go on reacting.", "rev-vdW-DF2": 0.0, "r²SCAN+rVV10": 0.0, "optB88-vdW": 0.0, "RPBE": 0.0}, {"member": "MoO2I2", "note": "In the model all sites are alike, and each fragment and top has the best place that was found, so on this face every site can act as the step's edge, and the terraces have no paths of their own. MoO3 leaves as fast as its vapour pressure in the model allows at 625 to 650 °C in rev-vdW-DF2. That rate is an upper bound, and the pressure can be several powers of ten off, so any etching, onset or end of growth there is unsure. In rev-vdW-DF2 MoO2I2's dose is over 10,000 times its vapour pressure at 50 to 75 °C, so it would probably just condense there. The model doesn't let it, so any growth there may be false. Near or below the simulated amounts of B* and O*, DFT's layers rebuild the face or react, so their saturation is unsure, and a real face may go on reacting.", "rev-vdW-DF2": 0.0, "r²SCAN+rVV10": 0.0, "optB88-vdW": 0.0, "RPBE": 0.0}, {"member": "MoOCl4", "note": "In the model all sites are alike, and each fragment and top has the best place that was found, so on this face every site can act as the step's edge, and the terraces have no paths of their own. Up to 400 °C the film is etched as MoOCl3 in only some functionals (150, 225 and 300 to 400 °C in RPBE), so that may be their error. Up to 400 °C the film is etched as MoO2Cl2 in only some functionals (175 to 200 °C in RPBE), so that may be their error. Near or below the simulated amounts of B* and O*, DFT's layers rebuild the face or react, so their saturation is unsure, and a real face may go on reacting.", "rev-vdW-DF2": 0.0, "r²SCAN+rVV10": 0.0, "optB88-vdW": 0.0, "RPBE": 25.0}], "agreement": {"margin": 25.0, "all methods but RPBE": {"on_each_member's_sign": {"agree": 2, "disagree": 0, "too_close_to_tell": 8}, "on_each_pair's_order": {"agree": 17, "disagree": 0, "too_close_to_tell": 28}}, "all methods": {"on_each_member's_sign": {"agree": 2, "disagree": 0, "too_close_to_tell": 8}, "on_each_pair's_order": {"agree": 17, "disagree": 0, "too_close_to_tell": 28}}, "r²SCAN+rVV10 against rev-vdW-DF2": {"on_each_member's_sign": {"agree": 2, "disagree": 0, "too_close_to_tell": 8}, "on_each_pair's_order": {"agree": 17, "disagree": 0, "too_close_to_tell": 28}, "mean_difference": -10.0, "mean_absolute_difference_as_percent_of_the_mean_size": 19.0, "mean_absolute_difference_in_changes_between_members_as_percent_of_their_mean_size": 19.4}, "optB88-vdW against rev-vdW-DF2": {"on_each_member's_sign": {"agree": 2, "disagree": 0, "too_close_to_tell": 8}, "on_each_pair's_order": {"agree": 17, "disagree": 0, "too_close_to_tell": 28}, "mean_difference": 0.0, "mean_absolute_difference_as_percent_of_the_mean_size": 9.5, "mean_absolute_difference_in_changes_between_members_as_percent_of_their_mean_size": 10.3}, "RPBE against rev-vdW-DF2": {"on_each_member's_sign": {"agree": 2, "disagree": 0, "too_close_to_tell": 8}, "on_each_pair's_order": {"agree": 17, "disagree": 0, "too_close_to_tell": 28}, "mean_difference": -12.5, "mean_absolute_difference_as_percent_of_the_mean_size": 33.3, "mean_absolute_difference_in_changes_between_members_as_percent_of_their_mean_size": 33.7}}}]}